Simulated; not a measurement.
{"property": "segregation of a dopant, solute or vacancy to a planar fault", "host": "ZnTe", "host_structure": "zinc-blende", "fault": "intrinsic stacking fault on (1 1 1)", "guest": "Al on a site of Zn, at a charge of +1", "series": ["Guests on sites of Zn at the intrinsic stacking fault on (1 1 1) in zinc-blende ZnTe"], "definition": "A segregation energy is that of the cell with the guest at a site, less that with it at the reference, 13.7 Å from the fault's middle. A negative one means that the fault binds the guest. The cell has a uniform background of opposite charge, and no free carriers. The record is for this charge alone, which needn't be the stable one. The fault is polar: in r²SCAN an electron's potential energy steps by −0.018 eV across it, as the height rises towards the cation face. So a positive guest lies 0.018 eV higher anywhere above the fault, until free carriers screen the step. Its energies are shifted to count from the crystal on the other side, with the repeated cell's own field taken out. Every method takes r²SCAN's step, so they agree more than they otherwise would.", "method": "r²SCAN, with plane waves and PAW, in a fixed periodic cell of 192 sites, in which the faults lie 28 Å apart and the guest 15.0 Å from its images. The learned potential PET-MAD, which knows no charge, relaxed 20 starts, with the guest or its neighbours pushed off each site. r²SCAN relaxed every atom, from each ideal site, shaken and without symmetry. The plane waves faded out smoothly about a cutoff of 360 eV, with Gaussian smearing of 0.01 eV, and energies are taken to zero width. The k-mesh was 2×2×1, shifted off Γ. The DFT code's search for lower electronic states ran on each final structure, and included magnetic ones. HSE06 and PBEsol repeated the main sites as single points on r²SCAN's structures, at 300 and 300 eV. The structures were scaled by 0.992 for PBEsol, which brings the pure host to that functional's own volume. There is no spin–orbit coupling, and no vibration or temperature. Neighbours are listed out to 3.23 Å, or to 1.22 times the nearest one's distance if that is more.", "known_errors": "No segregation energy has been checked against a measurement. Wider or longer cells moved ten guests' energies by 0.003 eV (3%) on average, and at most by 0.019. A search with about three times the starts, and harder shakes, changed one of 32 cases drawn at random by over 0.01 eV: an interstitial H, by 0.08. None of those guests had a lone pair.", "segregation_energy_on_the_site_nearest_the_fault's_middle_eV": {"r2SCAN": -0.002, "HSE06": 0.002, "PBEsol": -0.004}, "agreement": "Every method is within 0.01 of zero.", "sites": [{"height_ang": 0.45, "segregation_energy_eV": {"r2SCAN": -0.002, "HSE06": 0.002, "PBEsol": -0.004}, "r2SCAN": {"without_the_guest": {"stacking": "hexagonal", "neighbours_ang": "4 Te at 2.652", "bader_charge_e": 0.61}, "neighbours_ang": "3 Te at 2.647, 1 Te at 2.652", "move_off_the_site_ang": 0.0, "bader_charge_e": 2.02, "gap_on_a_mesh_that_misses_the_band_edges_eV": 2.3}}, {"height_ang": -3.1, "segregation_energy_eV": {"r2SCAN": -0.001, "HSE06": 0.003, "PBEsol": -0.003}, "r2SCAN": {"without_the_guest": {"stacking": "hexagonal", "neighbours_ang": "3 Te at 2.649, 1 Te at 2.656", "bader_charge_e": 0.61}, "neighbours_ang": "4 Te at 2.649", "move_off_the_site_ang": 0.0, "bader_charge_e": 2.02, "gap_on_a_mesh_that_misses_the_band_edges_eV": 2.31}}, {"height_ang": 3.99, "segregation_energy_eV": {"r2SCAN": 0.007}, "r2SCAN": {"without_the_guest": {"stacking": "cubic", "neighbours_ang": "4 Te at 2.648", "bader_charge_e": 0.61}, "neighbours_ang": "4 Te at 2.646", "move_off_the_site_ang": 0.0, "bader_charge_e": 2.02, "gap_on_a_mesh_that_misses_the_band_edges_eV": 2.29}}, {"height_ang": 11.05, "segregation_energy_eV": {"r2SCAN": 0.018}, "r2SCAN": {"without_the_guest": {"stacking": "cubic", "neighbours_ang": "4 Te at 2.648", "bader_charge_e": 0.61}, "neighbours_ang": "4 Te at 2.646", "move_off_the_site_ang": 0.0, "bader_charge_e": 2.02, "gap_on_a_mesh_that_misses_the_band_edges_eV": 2.28}}, {"height_ang": -13.7, "role": "the reference", "stands_at_eV": 0.0, "r2SCAN": {"without_the_guest": {"stacking": "cubic", "neighbours_ang": "4 Te at 2.648", "bader_charge_e": 0.61}, "neighbours_ang": "4 Te at 2.646", "move_off_the_site_ang": 0.0, "bader_charge_e": 2.02, "gap_on_a_mesh_that_misses_the_band_edges_eV": 2.28}}], "clean_fault_r2SCAN": {"energy_mJ_per_m2": 22.3, "expansion_along_the_normal_ang": 0.034, "volume_for_each_site_ang3": 28.61}, "perfect_crystal_r2SCAN": {"space_group": "F-43m (216)", "unstrained_cell_to_which_the_indices_refer": {"a_ang": 6.114, "b_ang": 6.114, "c_ang": 6.114, "alpha": 90.0, "beta": 90.0, "gamma": 90.0}, "bulk_modulus_at_fixed_shape_and_sites_GPa": 50, "unstrained_gap_eV": 1.8}, "structures_r2SCAN": {"about": "The atoms are those nearest the guest, in Å from it, with z along the fault's normal.", "cell_ang": [[12.97, -7.488, 0.0], [0.0, 14.977, 0.0], [0.0, 0.0, 28.275]], "at_a_height_of_0.45_ang": ["Al 0.000 0.000 0.000", "Te -2.160 -1.247 -0.888", "Te 0.000 2.494 -0.887", "Te 2.160 -1.247 -0.887", "Te 0.001 0.000 2.652", "Zn -4.355 0.035 0.031", "Zn 2.208 3.755 0.031", "Zn 4.356 0.035 0.032", "Zn -2.148 -3.790 0.032", "Zn 2.148 -3.789 0.032", "Zn -2.208 3.755 0.031", "Zn -2.203 -1.272 3.555", "Zn 0.001 2.546 3.555", "Zn 2.205 -1.272 3.555", "Zn 0.000 2.490 -3.598", "Zn 2.157 -1.245 -3.598", "Zn -2.157 -1.245 -3.599", "Te 0.000 0.000 -4.458"], "at_the_reference": ["Al 0.000 0.000 0.000", "Te -0.001 0.000 2.644", "Te 2.160 1.248 -0.886", "Te 0.000 -2.495 -0.886", "Te -2.160 1.247 -0.886", "Zn 4.355 -0.034 0.023", "Zn 2.207 -3.755 0.023", "Zn -4.355 -0.034 0.023", "Zn -2.148 3.788 0.023", "Zn 2.147 3.790 0.023", "Zn -2.208 -3.755 0.023", "Zn 2.205 -1.273 3.539", "Zn 0.000 2.547 3.539", "Zn -2.206 -1.274 3.539", "Zn 2.149 1.241 -3.587", "Zn 0.000 -2.481 -3.587", "Zn -2.149 1.241 -3.588"]}, "run_times": ["r²SCAN relaxation of the perfect crystal, in the DFT code (2 atoms): 9 s on 8 vCPUs (AMD EPYC).", "r²SCAN relaxation of a fault, with single points of it and of the perfect crystal, in the DFT code, 2 runs (16 to 28 atoms): 59 to 115 s each on 16 vCPUs (AMD EPYC).", "a search of a guest's sites and forms on the learned potential PET-MAD (192 atoms): 105 s on 16 vCPUs (AMD EPYC).", "r²SCAN runs of the wide cell without a guest, in the DFT code, 2 runs (192 atoms): 83 to 347 s each on 16 vCPUs (AMD EPYC 9755, Intel Xeon).", "r²SCAN relaxation and single point of a guest at one site, in the DFT code, 5 runs (192 atoms): 522 to 933 s each on 16 vCPUs (AMD EPYC, Intel Xeon).", "HSE06 single points on r²SCAN's structures, in the DFT code (192 atoms): 3,564 s on 32 vCPUs (Intel Xeon).", "PBEsol search for the perfect crystal's volume, in the DFT code (2 atoms): 5 s on 8 vCPUs (AMD EPYC).", "PBEsol single points on r²SCAN's structures, in the DFT code, 3 runs (192 atoms): 327 to 449 s each on 16 vCPUs (Intel Xeon)."]}